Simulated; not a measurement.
{"series": "Wet etching by water, helped by H₃PO₄, with 3 further water molecules: B–NHB(NH₂)₂, with NH₂ or OH on the centre", "what_changes": "the number of OH groups on the centre", "about": "These values are gathered from the members' own records, and the series may have further members that aren't given here. A pair of members is compared in the methods that have both. The methods disagree on it if two put it in opposite orders, each by more than any stated margin, and it's otherwise too close to tell if one is within that margin. Signs are counted likewise. A percentage is null where the mean size is within the margin. Agreement between methods doesn't show that they're right.", "quantities": [{"quantity": "the free-energy barrier at 25 °C, in kJ/mol, as the largest rise from the separate reactants, their complex or an intermediate", "methods_and_checks": ["Each cluster is a free molecule, whose name gives the bond that breaks after a dash, or as atoms 1 and 2 of its SMILES, and one step's rate isn't a film's etch rate. The functionals' values are def2-TZVPD single points by PySCF 2.15.1, in SMD water unless another continuum is named, on B3LYP-D4's structures, which a learned potential proposed, and with B3LYP-D4's vibrations. Any CCSD(T) is Psi4 1.11's DLPNO, with MP2's correction to the basis limit and ωB97M-V's solvation. The separate reactants are the cluster alone, and the etchant with its waters, each at 1 mol/L but for water, which is pure. Every method's barrier is along the path whose top is the lowest found by ωB97M-V, though it may start from a minimum beside that path, and every method's highest free energy is on that same path, which needn't be the lowest by the other methods. These calculations missed their check against measurements. ωB97M-V's barriers are 13 kJ/mol (17%) off on average for molecules in water, and order 49 of 53 clearly different pairs rightly, but its differences are about as far off as the measured ones are large. Against films' etch rates it's 27 kJ/mol (30%) off for Si, Ge and their compounds, and 44 (54%) too low for metals' oxides. It orders only 24 of 35 clear pairs of films rightly, and wrongly makes nitride faster than silica in dilute HF, and Ge slower than Si in H₂O₂.", "Water's own path also runs in such a bath, so a barrier above water's doesn't mean that this etchant slows the step."]}, {"quantity": "the path's highest free energy above the separate reactants at 25 °C, in kJ/mol", "methods_and_checks": ["Each cluster is a free molecule, whose name gives the bond that breaks after a dash, or as atoms 1 and 2 of its SMILES, and one step's rate isn't a film's etch rate. The functionals' values are def2-TZVPD single points by PySCF 2.15.1, in SMD water unless another continuum is named, on B3LYP-D4's structures, which a learned potential proposed, and with B3LYP-D4's vibrations. Any CCSD(T) is Psi4 1.11's DLPNO, with MP2's correction to the basis limit and ωB97M-V's solvation. The separate reactants are the cluster alone, and the etchant with its waters, each at 1 mol/L but for water, which is pure. Every method's barrier is along the path whose top is the lowest found by ωB97M-V, though it may start from a minimum beside that path, and every method's highest free energy is on that same path, which needn't be the lowest by the other methods. These calculations missed their check against measurements. ωB97M-V's barriers are 13 kJ/mol (17%) off on average for molecules in water, and order 49 of 53 clearly different pairs rightly, but its differences are about as far off as the measured ones are large. Against films' etch rates it's 27 kJ/mol (30%) off for Si, Ge and their compounds, and 44 (54%) too low for metals' oxides. It orders only 24 of 35 clear pairs of films rightly, and wrongly makes nitride faster than silica in dilute HF, and Ge slower than Si in H₂O₂.", "Water's own path also runs in such a bath, so a barrier above water's doesn't mean that this etchant slows the step."], "members": [{"member": "B(NH₂)₂–NHB(NH₂)₂", "ωB97M-V": 27.1, "PBE0-D3(BJ)": 21.4, "r²SCAN-D4": 16.7, "LC-ωPBE-D3(BJ)": 22.4, "ωB97M-V in C-PCM": 46.7}, {"member": "B(NH₂)(OH)–NHB(NH₂)₂", "ωB97M-V": 32.1, "PBE0-D3(BJ)": 27.1, "r²SCAN-D4": 20.2, "LC-ωPBE-D3(BJ)": 30.5, "ωB97M-V in C-PCM": 55.5}, {"member": "B(OH)₂–NHB(NH₂)₂", "ωB97M-V": 39.9, "PBE0-D3(BJ)": 36.7, "r²SCAN-D4": 32.4, "LC-ωPBE-D3(BJ)": 38.3, "ωB97M-V in C-PCM": 45.4}], "agreement": {"margin": 4.0, "all methods": {"on_each_member's_sign": {"agree": 3, "disagree": 0}, "on_each_pair's_order": {"agree": 0, "disagree": 1, "too_close_to_tell": 2}}, "PBE0-D3(BJ) against ωB97M-V": {"on_each_member's_sign": {"agree": 3, "disagree": 0}, "on_each_pair's_order": {"agree": 3, "disagree": 0}, "mean_difference": -4.63, "mean_absolute_difference_as_percent_of_the_mean_size": 14.0, "mean_absolute_difference_in_changes_between_members_as_percent_of_their_mean_size": 19.5}, "r²SCAN-D4 against ωB97M-V": {"on_each_member's_sign": {"agree": 3, "disagree": 0}, "on_each_pair's_order": {"agree": 2, "disagree": 0, "too_close_to_tell": 1}, "mean_difference": -9.93, "mean_absolute_difference_as_percent_of_the_mean_size": 30.1, "mean_absolute_difference_in_changes_between_members_as_percent_of_their_mean_size": 34.4}, "LC-ωPBE-D3(BJ) against ωB97M-V": {"on_each_member's_sign": {"agree": 3, "disagree": 0}, "on_each_pair's_order": {"agree": 3, "disagree": 0}, "mean_difference": -2.63, "mean_absolute_difference_as_percent_of_the_mean_size": 8.0, "mean_absolute_difference_in_changes_between_members_as_percent_of_their_mean_size": 24.2}, "ωB97M-V in C-PCM against ωB97M-V": {"on_each_member's_sign": {"agree": 3, "disagree": 0}, "on_each_pair's_order": {"agree": 1, "disagree": 1, "too_close_to_tell": 1}, "mean_difference": 16.2, "mean_absolute_difference_as_percent_of_the_mean_size": 48.9, "mean_absolute_difference_in_changes_between_members_as_percent_of_their_mean_size": 139.8}}}]}